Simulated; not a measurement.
{"formula": "Ca3Zn4Sn2", "space_group": "C2/m", "property": "Bader charges", "method": {"name": "r²SCAN, with Bader's analysis of the density", "program": "our DFT code", "known_error": "In our tests on over 100 crystals, our DFT code's and VASP's mean charges of an element differed by 0.01 e in the median, and by about 0.3 e at most, in perchlorates, where our DFT code's match a calculation with all the electrons."}, "notes": ["Sites are numbered by element in the order of the structure's list, and are given only where an element's atoms differ by 0.05 e or more.", "A Bader charge is not an oxidation state: in a salt it's usually smaller, and in an alloy it also counts how the atoms share the space.", "Our own script averages the atoms' charges, and gives any maximum of the density on a bond between two like atoms of a non-metal or metalloid to those atoms.", "Electrons between the atoms, as in an electride, count as an atom's unless the density has a maximum there.", "The values leave out spin–orbit coupling."], "values": {"mean_charges_e": {"Ca": 1.37, "Zn": -0.44, "Sn": -1.17}, "charges_of_unlike_sites_e": {"Zn1": -0.39, "Zn2": -0.49}, "mean_basin_volumes_Å3": {"Ca": 14.6, "Zn": 23.2, "Sn": 35.9}}, "structure": {"cell": {"a": 10.984, "b": 4.55, "c": 8.902, "beta": 110.42}, "sites": [["Ca", "2a", 0, 0, 0], ["Ca", "4i", 0.3336, 0, 0.3299], ["Zn", "4i", 0.0606, 0, 0.4052], ["Zn", "4i", 0.2816, 0, 0.961], ["Sn", "4i", 0.3899, 0, 0.726]], "relaxed_in": "r²SCAN", "starting_structure": "a guess, made by putting other elements into a known structure and scaling its cell"}, "ground_state": {"method": "r²SCAN", "program": "our DFT code", "energy_above_hull_meV_per_atom": 27, "magnetic_order": "none"}, "run_times": {"this_property": ["Our DFT code, r²SCAN single point with Bader charges (9 atoms, 480 k-points): 12 s on 16 vCPUs (AMD EPYC)."]}}